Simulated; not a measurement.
{"series": "added I (1/4 for each (1×1) cell), on bare (100) faces of the class: metallic nitride", "what_changes": "the material, and with it the slab's cell and thickness", "about": "These values are gathered from the members' own records, and the series may have further members that aren't given here. A pair of members is compared in the methods that have both. The methods disagree on it if two put it in opposite orders, each by more than any stated margin, and it's otherwise too close to tell if one is within that margin. Signs are counted likewise. A percentage is null where the mean size is within the margin. Agreement between methods doesn't show that they're right.", "quantities": [{"quantity": "the mean energy of 1/2 I₂(g) → I(surface), in eV", "methods_and_checks": ["r²SCAN+rVV10, on the lowest structures that a search on learned potentials and DFT's relaxations found. A mean or a change counts from the starting surface. RPBE and rev-vdW-DF2 are single points on the r²SCAN+rVV10 structures and lattice, and of those only rev-vdW-DF2 has dispersion. The cell keeps the untreated lattice, so a modified layer can be strained. Energies have no zero-point, thermal or spin–orbit terms, and none is a barrier. These values haven't been checked against measurements."], "members": [{"member": "bare HfN(100), at 2.5 per nm²", "note": "The added atoms lie on the surface, and break none of its back bonds.", "r²SCAN+rVV10": -2.91, "RPBE": -2.22, "rev-vdW-DF2": -2.53}, {"member": "bare NbN(100), at 2.6 per nm²", "note": "The added atoms lie on the surface, and break none of its back bonds.", "r²SCAN+rVV10": -2.01, "RPBE": -1.34, "rev-vdW-DF2": -1.76}, {"member": "bare TiN(100), at 2.8 per nm²", "note": "The added atoms lie on the surface, and break none of its back bonds.", "r²SCAN+rVV10": -1.96, "RPBE": -1.32, "rev-vdW-DF2": -1.68}, {"member": "bare VN(100), at 3.0 per nm²", "note": "The added atoms lie on the surface, and break none of its back bonds. Its own record lists a doubt.", "r²SCAN+rVV10": -1.55, "RPBE": -0.52, "rev-vdW-DF2": -0.85}, {"member": "bare ZrN(100), at 2.4 per nm²", "note": "The added atoms lie on the surface, and break none of its back bonds.", "r²SCAN+rVV10": -2.7, "RPBE": -1.95, "rev-vdW-DF2": -2.35}], "agreement": {"margin": 0.03, "all methods": {"on_each_member's_sign": {"agree": 5, "disagree": 0}, "on_each_pair's_order": {"agree": 9, "disagree": 0, "too_close_to_tell": 1}}, "RPBE against r²SCAN+rVV10": {"on_each_member's_sign": {"agree": 5, "disagree": 0}, "on_each_pair's_order": {"agree": 9, "disagree": 0, "too_close_to_tell": 1}, "mean_difference": 0.756, "mean_absolute_difference_as_percent_of_the_mean_size": 34.0, "mean_absolute_difference_in_changes_between_members_as_percent_of_their_mean_size": 24.9}, "rev-vdW-DF2 against r²SCAN+rVV10": {"on_each_member's_sign": {"agree": 5, "disagree": 0}, "on_each_pair's_order": {"agree": 10, "disagree": 0}, "mean_difference": 0.392, "mean_absolute_difference_as_percent_of_the_mean_size": 17.6, "mean_absolute_difference_in_changes_between_members_as_percent_of_their_mean_size": 28.9}}}, {"quantity": "the change of the work function, in eV", "methods_and_checks": ["r²SCAN+rVV10, on the lowest structures that a search on learned potentials and DFT's relaxations found. A mean or a change counts from the starting surface. RPBE and rev-vdW-DF2 are single points on the r²SCAN+rVV10 structures and lattice, and of those only rev-vdW-DF2 has dispersion. The cell keeps the untreated lattice, so a modified layer can be strained. Energies have no zero-point, thermal or spin–orbit terms, and none is a barrier. These values haven't been checked against measurements."], "members": [{"member": "bare HfN(100), at 2.5 per nm²", "r²SCAN+rVV10": 2.1, "RPBE": 2.2, "rev-vdW-DF2": 1.94}, {"member": "bare NbN(100), at 2.6 per nm²", "r²SCAN+rVV10": 2.22, "RPBE": 2.17, "rev-vdW-DF2": 1.93}, {"member": "bare TiN(100), at 2.8 per nm²", "r²SCAN+rVV10": 2.61, "RPBE": 2.58, "rev-vdW-DF2": 2.32}, {"member": "bare VN(100), at 3.0 per nm²", "note": "Its own record lists a doubt.", "r²SCAN+rVV10": 1.98, "RPBE": 1.52, "rev-vdW-DF2": 1.23}, {"member": "bare ZrN(100), at 2.4 per nm²", "r²SCAN+rVV10": 2.19, "RPBE": 2.23, "rev-vdW-DF2": 1.97}], "agreement": {"margin": 0.03, "all methods": {"on_each_member's_sign": {"agree": 5, "disagree": 0}, "on_each_pair's_order": {"agree": 7, "disagree": 0, "too_close_to_tell": 3}}, "RPBE against r²SCAN+rVV10": {"on_each_member's_sign": {"agree": 5, "disagree": 0}, "on_each_pair's_order": {"agree": 7, "disagree": 0, "too_close_to_tell": 3}, "mean_difference": -0.08, "mean_absolute_difference_as_percent_of_the_mean_size": 6.1, "mean_absolute_difference_in_changes_between_members_as_percent_of_their_mean_size": 87.7}, "rev-vdW-DF2 against r²SCAN+rVV10": {"on_each_member's_sign": {"agree": 5, "disagree": 0}, "on_each_pair's_order": {"agree": 7, "disagree": 0, "too_close_to_tell": 3}, "mean_difference": -0.342, "mean_absolute_difference_as_percent_of_the_mean_size": 15.4, "mean_absolute_difference_in_changes_between_members_as_percent_of_their_mean_size": 90.6}}}]}